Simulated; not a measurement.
{"material": "amorphous Ge₂₁Sb₁₉Si₁₂Te₃₈.₄Se₉.₆", "family": "chalcogenide glasses", "design": {"Ge": 21, "As": 0, "Sb": 19, "Si": 12, "Ga": 0, "chalcogens": {"Te": 80, "Se": 20}}, "nominal_atomic_percent": {"Ge": 21, "Sb": 19, "Si": 12, "Te": 38.4, "Se": 9.6}, "method": "One small cell of this glass, which a learned potential quenched from the melt. r²SCAN-D3 in the DFT code relaxed the atoms without spin, in a cell whose volume the potential had set, and HSE06 was run on the result. A gap lies between a cell's highest filled and lowest empty levels at Γ. The gap without tail states leaves about four orbitals per hundred atoms out of each band. The formation energy is from the elements' crystals, with no correction. The quench is many orders of magnitude faster than any real melt's, and the glass has no hydrogen or pores, so a deposited film may be denser or lighter. This composition may crystallise or unmix when it is really melted. In tests r²SCAN-D3 lowered the potential's resting cells by 20 to 75 meV/atom, so the potential's structures are approximate.", "check_against_measurements": "None of these values has been checked against measurements.", "atoms_in_the_cell": {"Ge": 17, "Sb": 16, "Se": 8, "Si": 10, "Te": 32}, "shows_crystalline_order": false, "formation_energy_ev_per_atom": 0.004, "r2scan_gap_ev": 0.583, "r2scan_gap_without_tail_states_ev": 1.215, "hse06_gap_ev": 0.834, "hse06_gap_without_tail_states_ev": 1.55, "relaxation": {"converged": true, "steps": 18, "energy_change_ev": -2.219, "largest_force_left_ev_per_angstrom": 0.048}, "structure_from_the_learned_potential": {"cubic_cell_side_angstrom": 13.919, "positions_angstrom": {"Ge": [[13.257, 8.602, 8.134], [13.235, 4.427, 8.715], [10.973, 7.633, 8.559], [12.352, 1.648, 1.777], [4.273, 1.119, 2.288], [1.5, 2.994, 3.454], [7.132, 6.741, 13.686], [10.274, 4.898, 5.799], [10.961, 5.127, 8.161], [0.825, 7.726, 10.032], [4.646, 4.764, 1.751], [5.456, 12.64, 6.091], [7.914, 12.637, 12.386], [10.738, 6.553, 3.815], [12.426, 7.807, 2.147], [7.09, 4.537, 12.453], [1.551, 6.824, 3.486]], "Sb": [[9.266, 11.741, 10.216], [0.018, 10.124, 1.83], [5.331, 13.058, 11.389], [6.39, 2.776, 2.237], [6.267, 8.701, 5.591], [5.675, 12.74, 1.936], [9.1, 1.038, 13.047], [6.534, 8.785, 11.984], [2.885, 0.958, 4.571], [10.927, 11.181, 0.558], [10.301, 11.118, 6.962], [13.844, 11.029, 4.603], [11.757, 11.252, 11.639], [4.856, 10.301, 3.484], [2.128, 2.043, 0.866], [3.153, 13.81, 9.367]], "Se": [[11.108, 8.006, 0.031], [2.787, 6.304, 9.716], [5.013, 1.385, 12.685], [9.846, 8.546, 6.653], [3.449, 11.597, 5.201], [4.097, 7.98, 12.549], [5.722, 6.874, 1.732], [3.227, 4.82, 3.779]], "Si": [[5.023, 0.538, 7.641], [0.176, 2.288, 9.3], [9.746, 3.662, 9.636], [9.206, 7.124, 0.971], [7.642, 3.281, 8.639], [2.961, 9.798, 11.856], [13.88, 2.932, 5.497], [4.086, 7.919, 8.803], [6.867, 2.366, 13.608], [12.862, 1.454, 11.139]], "Te": [[6.545, 7.575, 9.37], [10.662, 1.242, 9.819], [2.62, 8.895, 2.064], [5.832, 4.341, 10.081], [3.194, 4.479, 13.575], [6.622, 10.774, 7.504], [8.077, 10.8, 0.352], [0.055, 5.798, 1.545], [0.417, 13.814, 2.259], [9.81, 4.862, 1.913], [7.737, 4.228, 6.265], [9.631, 4.858, 11.843], [13.614, 8.332, 5.452], [0.562, 9.176, 12.279], [3.586, 11.822, 13.244], [8.895, 8.366, 3.179], [12.883, 11.182, 8.263], [13.222, 5.78, 10.93], [10.09, 0.083, 1.576], [4.484, 2.562, 6.276], [9.782, 8.923, 10.66], [11.503, 2.803, 4.655], [0.774, 5.052, 6.65], [7.179, 13.377, 4.246], [7.328, 0.725, 8.727], [0.19, 0.938, 7.139], [12.923, 2.928, 13.201], [13.904, 13.229, 11.903], [3.179, 10.243, 9.366], [2.526, 2.552, 10.115], [11.147, 11.693, 4.301], [3.801, 7.568, 6.329]]}}, "structure_relaxed_by_dft": {"cubic_cell_side_angstrom": 13.919, "positions_angstrom": {"Ge": [[13.21, 8.683, 8.297], [13.282, 4.453, 8.632], [10.974, 7.696, 8.746], [12.158, 1.743, 1.656], [4.186, 1.116, 2.306], [1.081, 2.29, 3.362], [7.297, 6.656, 13.535], [10.227, 5.018, 5.9], [11.018, 5.215, 8.217], [0.73, 7.73, 10.099], [4.782, 4.714, 1.66], [5.448, 12.772, 5.937], [7.608, 12.201, 12.401], [10.587, 6.542, 3.874], [12.55, 7.565, 2.484], [7.271, 4.329, 12.491], [1.797, 6.679, 3.571]], "Sb": [[9.455, 11.528, 10.471], [13.823, 10.034, 2.311], [5.191, 13.266, 11.003], [6.378, 2.652, 2.227], [6.791, 8.779, 6.462], [5.528, 12.799, 1.663], [8.92, 0.725, 12.877], [6.774, 8.841, 11.925], [2.993, 1.033, 4.714], [10.993, 10.953, 0.784], [10.278, 11.318, 7.206], [13.721, 11.084, 5.033], [11.944, 11.108, 11.806], [4.802, 10.437, 3.21], [2.082, 1.967, 0.75], [3.057, 0.071, 9.033]], "Se": [[11.252, 7.976, 0.379], [2.739, 6.538, 9.559], [4.874, 1.494, 12.513], [9.952, 8.717, 6.822], [3.487, 11.642, 5.09], [4.345, 8.291, 12.633], [5.796, 6.857, 1.473], [3.628, 5.083, 3.691]], "Si": [[4.961, 0.801, 7.353], [0.121, 2.243, 9.17], [9.755, 3.66, 9.572], [9.227, 7.001, 1.097], [7.594, 3.494, 8.604], [3.081, 9.948, 11.761], [13.6, 2.873, 5.348], [4.047, 8.093, 8.564], [6.816, 2.118, 13.602], [12.741, 1.395, 10.973]], "Te": [[6.502, 7.533, 9.027], [10.618, 1.226, 9.519], [2.589, 9.019, 2.024], [5.856, 4.321, 10.267], [3.159, 4.386, 13.62], [6.695, 11.329, 7.73], [8.162, 10.514, 0.499], [0.218, 5.707, 1.652], [0.037, 13.846, 2.58], [9.926, 4.749, 2.019], [7.618, 4.643, 6.284], [9.759, 4.759, 11.816], [13.853, 8.338, 5.801], [0.825, 9.019, 12.369], [3.371, 12.156, 12.897], [8.694, 8.255, 3.249], [12.876, 11.253, 8.439], [13.526, 5.584, 10.992], [10.083, 13.885, 1.409], [4.48, 2.934, 6.147], [9.839, 8.668, 10.935], [11.078, 2.694, 5.079], [0.734, 4.917, 6.416], [7.19, 12.831, 3.994], [7.295, 0.956, 8.4], [0.116, 0.901, 6.971], [12.736, 2.771, 13.069], [13.85, 13.217, 11.745], [3.224, 10.394, 9.262], [2.48, 2.65, 9.94], [11.022, 11.561, 4.434], [4.06, 7.968, 6.098]]}}, "run_times": ["a learned potential's quench at 0.5 K/ps in LAMMPS, 4 melts to a run, 4 runs (399 to 401 atoms): 6,908 to 7,629 s each on 4 vCPUs (AMD EPYC).", "a learned potential's quench of 6 small cells in LAMMPS (82 atoms): 263 s on 4 vCPUs (AMD EPYC).", "r²SCAN-D3 relaxation, 6 runs (78 to 83 atoms): 110 to 434 s each on 16 vCPUs (AMD EPYC, Intel Xeon).", "r²SCAN-D3 single point, 6 runs (78 to 83 atoms): 10 to 33 s each on 16 vCPUs (AMD EPYC, Intel Xeon).", "HSE06 single point, 6 runs (78 to 83 atoms): 27 to 58 s each on 16 vCPUs (AMD EPYC, Intel Xeon)."]}